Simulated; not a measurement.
{"film": "amorphous In–Ga–Zn oxide (In:Ga:Zn = 1:4:1)", "defect": "one Cl in place of an O", "series": "Cl atoms in place of O in amorphous In–Ga–Zn oxide (In:Ga:Zn = 1:4:1), from site to site", "method": "Plane-wave PAW DFT in our DFT code, at the one k-point (¼, ¼, ¼) and at the film's own fixed lattice. r²SCAN found the structures, with the middle of a smooth cutoff at 330 eV in the searches and then at 540 eV. HSE06, DD-PBE0 and HISS are single points at those structures, at 510 eV. DD-PBE0 has 1/ε∞ = 0.294 of exact exchange, by the film's calculated ε∞, and HISS is a double range-separated hybrid. An even number of electrons was relaxed without spin, and then tested for a lower magnetic state in r²SCAN, but not in the hybrids. \"HSE06, relaxed\" is no single point, but has each structure converged again in HSE06. At each charge DFT relaxed starting structures about the site. Where a first round of those gave a form of the wanted sort, with an even number of electrons, a learned potential proposed more. The lowest form of that sort was taken, which needn't be the lowest in the cell. Where hops were searched, it then settled, step by step, into any lower minimum that it reaches with its charge kept, either over less than 0.2 eV or, if that minimum is no hop away, by a way no higher than its lowest hop. The film wasn't annealed about it. At +1 it's the ion Cl⁻ at the chosen O's site, or within 2.5 Å of it. At −1, r²SCAN searched for a form that traps two further electrons on metals, of which one lies within 4.2 Å of that site or of the ion. Where there is none, or the level (+1/−1) lies over the conduction edge, it's a shallow donor as far as this search shows, and any such trap is at most metastable. Its starts had the ion at or beside its site, so that form and level are for an ion that has had no time to diffuse away. Parting into a neutral vacancy and a distant ion is often lower, and is estimated apart, where both were calculated. That adds the vacancy's formation energy to that of the added ion that is its cell's lowest in r²SCAN, with no interaction or barrier. Charge 0 wasn't searched, since all three traps of one electron that we tested gave it to the band in a larger cell. A hop moves the defect by over 1.5 Å, or changes which anions are bonded to each other. It keeps its charge all the way, and in r²SCAN has a barrier back of at least 0.15 eV. Ways on which the charge leaves for a band weren't aimed at, and don't count. A move of under 2.5 Å counts only if the ion both loses a metal and gains one. Changing places with an O was hardly searched. A hop may only cross the void that it's in, and leaving that can take several times as much, so the lowest doesn't show how mobile it is. Its hops were aimed at places between the film's atoms. Most leave its own site vacant, though an O may move in. Those by way of a second vacancy, which may be far lower, weren't searched. A hop's barrier is r²SCAN's highest saddle over the start, with no zero-point energy or correction for images. Where it has several, those within 0.1 eV of that one were tested too, and some lower ones, as where its prefactor is large. Its rate adds the waiting time over any of them that lengthens the wait by a quarter or more in some method. An untested one may still be the slowest. A rate is along that one way, and counts no time in any minimum but the start. A hop's end may fall further. A single hop may be undone, so these aren't the activation energies of diffusion. Climbing-image nudged elastic bands (NEBs) ran towards the likeliest neighbouring minima. A saddle was sought at each hump, and any that converged was relaxed down both sides, until saddles, or NEBs with no hump, joined the two ends, or a few rounds had run. The lowest hops found are given, with each sort of end in turn. Rates are from harmonic transition-state theory with quantum modes and no thermal expansion, times Skodje and Truhlar's tunnelling factor for a parabolic barrier. A prefactor is one saddle's rate divided by exp(−barrier/kT), so it includes the zero-point energy, which the barrier leaves out. Every method's rate has r²SCAN's prefactor, in which any other mode within 15 cm⁻¹ of zero counts as 15. The modes are the whole cell's, at the lower cutoff. Structures and charges are r²SCAN's. A way that was still unjoined after a few rounds of NEBs was dropped, unless those put it under every joined hop, in which case more were run. In, Ga and Zn count as bonded to O, F or N within 2.65, 2.35 and 2.5 Å, and to Cl within 0.35 more. Two anions are bonded within 2.1 Å, or 2.3 with Cl. A metal's count of O leaves out an added O₂. Its bond to O is broken or made if it passes that length by 0.15 Å on both sides.", "film's_making": "The film is modelled by 8 cubic, periodic and stoichiometric cells of 174 atoms, with no surface and no hydrogen of their own. A learned potential cooled each from a melt, at 10 K/ps from 1,900 to 700 K, at no pressure. r²SCAN relaxed the cells to zero pressure, though a cube keeps a shear stress of about 1 GPa, and aged them: it put a vacancy (neutral, and +2) or a proton at each O, or a hydride beside each metal atom, relaxed, undid that and relaxed again, and kept any form that was over 0.04 eV lower with no O–O or metal–metal bond. A wider search can still find lower ones. A sputtered or ALD film isn't made so, and its structure may differ.", "known_errors": "At 14 sites of seven such defects in two compositions, r²SCAN's search was repeated with about twice the starts and paths. Two, of F and Cl in an O's place, found lower starts and hadn't ended. Of the others' 14 lowest barriers, eight stayed within 0.05 eV, and six fell, by 3 to 23%, so a lower hop is often missed. Converged again in cells four times as large, in r²SCAN at the lower cutoff, 13 barriers moved by 0.06 eV (root mean square; 4% of their mean), and one of them by about 20%. Another, which moves 26 atoms, didn't converge there. At the same structures, 94 r²SCAN barriers, none of them O₂'s, differed in VASP by 0.05 eV (root mean square; 4% of their mean), and the oxide ion's by 9%. Against the RPA at the same structures, 131 barriers of F, Cl, N₂ and the oxide ion differed by 8% in r²SCAN, 4% in HSE06, 5% in DD-PBE0 and 14% in HISS (root mean squares, over their mean of 1.3 eV). These defects' prefactors weren't tested, and nor was the harmonic approximation.", "lab_check": "We know of no measured barrier or rate that is surely this defect's, so these values are unchecked.", "cell": {"atoms": "In12 Ga48 Zn12 O102", "side_Å": 13.08, "film's_density_g/cm³": 5.53}, "site": "cell 6, site 131 (Ga3), an O that was chosen at random, apart from its cell's others, though its defect then led to a lower form of the cell", "charges": [{"charge": "+1", "start": {"it_is": "a chloride ion", "its_anions": [{"atom": "Cl", "its_metals_(and_how_many_O_each_has)": "Ga at 2.24 Å (3 O), Ga at 2.67 Å (4 O)", "Bader_charge_e": -0.67}]}, "search": "18 relaxations at neighbouring places, 14 NEBs and 12 saddles, some of which may be the same", "hops": [{"hop": "Cl moves to another place", "its_move_Å": 4.93, "its_metals": {"kept": "none", "lost": "Ga2", "gained": "InGa"}, "from_its_site_at_the_start_and_the_end_Å": [0.6, 4.9], "an_O_ends_within_1_Å_of_where_it_was": false, "saddles_on_the_way": 1, "film's_change": {"furthest_move": "Cl by 4.93 Å", "move_over_0.5_Å": "1 Cl, 5 O, 2 Ga and 1 Zn", "bonds_broken": "1 Ga–O and 1 Zn–O", "bonds_made": "1 In–O, 2 Ga–O and 3 Zn–O"}, "saddle": {"its_unstable_mode_moves_most": "Cl", "its_anions": [{"atom": "Cl", "its_metals_(and_how_many_O_each_has)": "In at 2.48 Å (4 O)", "Bader_charge_e": -0.69}], "atoms_within_3.5_Å_of_the_moving_Cl_xyz": "Cl 0.00 0.00 0.00; In 0.31 2.31 0.86; O -0.34 -2.61 -0.67; Ga 0.19 -2.51 1.17; Ga 2.69 -0.31 0.78; O -0.88 2.57 -0.83; O 1.68 -1.52 1.74; O -0.95 -0.09 -2.70; Zn 0.47 -0.30 2.94; O 2.33 1.58 1.03; Ga -0.52 1.70 -2.43; O -0.06 1.57 2.70; Zn 0.10 -1.88 -2.70; O -0.77 -1.82 2.67; Ga -2.65 -0.48 -2.21", "imaginary_wavenumber_cm⁻¹": 87}, "end": {"it_is": "a chloride ion", "its_anions": [{"atom": "Cl", "its_metals_(and_how_many_O_each_has)": "In at 2.46 Å (4 O), Ga at 2.58 Å (4 O)", "Bader_charge_e": -0.63}]}, "end_over_the_start_eV": {"r²SCAN": 0.25, "HSE06": 0.31, "DD-PBE0": 0.31, "HISS": 0.34, "HSE06, relaxed": 0.33}, "barrier_eV": {"r²SCAN": 1.58, "HSE06": 1.76, "DD-PBE0": 1.81, "HISS": 2.02, "HSE06, relaxed": 1.77}, "barrier's_range_across_methods": {"eV": 0.45, "percent_of_their_mean": 25}, "zero-point_change_eV": -0.06, "rates": {"100 °C": {"prefactor_THz": 4.1, "log10_of_the_rate_per_second": {"r²SCAN": -8.7, "HSE06": -11.2, "DD-PBE0": -11.9, "HISS": -14.7, "HSE06, relaxed": -11.2}, "range_in_decades": 6.0}, "250 °C": {"prefactor_THz": 3.0, "log10_of_the_rate_per_second": {"r²SCAN": -2.7, "HSE06": -4.5, "DD-PBE0": -5.0, "HISS": -7.0, "HSE06, relaxed": -4.5}, "range_in_decades": 4.3}, "400 °C": {"prefactor_THz": 2.7, "log10_of_the_rate_per_second": {"r²SCAN": 0.6, "HSE06": -0.8, "DD-PBE0": -1.1, "HISS": -2.7, "HSE06, relaxed": -0.8}, "range_in_decades": 3.3}}}], "barriers_of_the_other_hops_that_were_found,_in_r²SCAN_at_the_lower_cutoff_eV": [1.61, 2.17, 2.78, 3.04]}], "note_on_the_runs": "A run of rough relaxations has up to four, with the time of all and the steps of the longest.", "run_times": ["rough r²SCAN relaxations of a search, in our DFT code, 20 runs (174 atoms): 354 to 1,530 s each on 4 vCPUs (AMD EPYC, AMD EPYC 9755, Intel Xeon).", "rough r²SCAN bands, with their saddles and descents, in our DFT code, 50 runs (174 atoms): 341 to 8,289 s each on 4 vCPUs (AMD EPYC, AMD EPYC 9755, Intel Xeon).", "r²SCAN saddle search and single point, in our DFT code (174 atoms): 1,025 s on 8 vCPUs (Intel Xeon).", "single points in HSE06, DD-PBE0, HISS, with the search for lower states, in our DFT code, 2 runs (174 atoms): 44 to 46 s each on one H100.", "HSE06 saddle search and single point, in our DFT code (174 atoms): 36 s on one H100.", "r²SCAN relaxation and single point, in our DFT code (174 atoms): 144 s on 8 vCPUs (AMD EPYC).", "HSE06 relaxation and single point, in our DFT code (174 atoms): 25 s on one H100.", "the whole cell's rough r²SCAN force constants, by finite differences, in our DFT code, 2 runs (174 atoms): 190 to 223 s each on one H100."]}